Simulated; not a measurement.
{"solid": "Cu5Zn8", "about": "A crystal that was tested as a rival to conductors in their atomic layer deposition. It may be unstable, or no solid at these temperatures. It was relaxed from a database's structure, with no shaking. No other forms were searched, so this needn't be the lowest or the usual one.", "method": "Plane-wave PAW DFT, with no Hubbard U or spin–orbit coupling. rev-vdW-DF2 made the structures, and the other functionals are single points on those. Each energy had a search for lower electronic states, and is extrapolated to no smearing. optB88-vdW is close kin to rev-vdW-DF2, so their agreement shows little, and RPBE has no dispersion, which leaves layered and molecular crystals strained or unbound. Every functional's thermal terms come from rev-vdW-DF2's harmonic phonons (by phonopy), at a fixed volume, with no electronic, magnetic or configurational entropy. Melting, sublimation and other changes of phase are ignored.", "lab_check": "This sort of solid hasn't been checked against measurements here.", "formation_in_eV_an_atom": {"from": "solid Cu and solid Zn", "static_energy": {"rev-vdW-DF2": -0.105, "r²SCAN+rVV10": -0.13, "optB88-vdW": -0.096, "RPBE": -0.1}, "agreement_on_that": "The methods agree on the sign, and range over 0.03 eV an atom, or 32% of their mean.", "enthalpy_at_298_K": {"rev-vdW-DF2": -0.105, "r²SCAN+rVV10": -0.13, "optB88-vdW": -0.095, "RPBE": -0.1}, "free_energy_at_200_°C": {"rev-vdW-DF2": -0.098, "r²SCAN+rVV10": -0.123, "optB88-vdW": -0.088, "RPBE": -0.093}, "free_energy_at_300_°C": {"rev-vdW-DF2": -0.096, "r²SCAN+rVV10": -0.121, "optB88-vdW": -0.087, "RPBE": -0.092}, "free_energy_at_400_°C": {"rev-vdW-DF2": -0.095, "r²SCAN+rVV10": -0.12, "optB88-vdW": -0.085, "RPBE": -0.09}}, "in_rev-vdW-DF2": {"space_group": "I-43m (217)", "volume_in_Å³_an_atom": 13.19, "shortest_distances_in_Å": {"Cu–Cu": 2.537, "Cu–Zn": 2.516, "Zn–Zn": 2.614}, "structure": {"cell": {"a_Å": 7.638, "b_Å": 7.638, "c_Å": 7.638, "alpha": 109.471, "beta": 109.471, "gamma": 109.471}, "fractional_positions": "Zn 0.2199 0.2199 0.2199; Zn 0.0000 0.0000 0.7801; Zn 0.0000 0.7801 0.0000; Zn 0.7801 0.0000 0.0000; Zn 0.6279 0.3476 0.3476; Zn 0.0000 0.6524 0.2803; Zn 0.0000 0.2803 0.6524; Zn 0.6524 0.0000 0.2803; Zn 0.7197 0.3721 0.7197; Zn 0.7197 0.7197 0.3721; Zn 0.6524 0.2803 0.0000; Zn 0.2803 0.6524 0.0000; Zn 0.2803 0.0000 0.6524; Zn 0.3476 0.6279 0.3476; Zn 0.3476 0.3476 0.6279; Zn 0.3721 0.7197 0.7197; Cu 0.6550 0.6550 0.6550; Cu 0.0000 0.3450 0.0000; Cu 0.0000 0.0000 0.3450; Cu 0.3450 0.0000 0.0000; Cu 0.6438 0.6438 0.0000; Cu 0.0000 0.6438 0.6438; Cu 0.0000 0.3562 0.3562; Cu 0.3562 0.3562 0.0000; Cu 0.3562 0.0000 0.3562; Cu 0.6438 0.0000 0.6438"}, "phonons": {"atoms_in_the_supercell": 52, "highest_in_cm⁻¹_with_no_LO–TO_splitting": 242, "zero_point_energy_in_eV_an_atom": 0.026, "entropy_at_298_K_in_J/K_a_mole_of_formula_units": 488.1}}, "run_times": ["rev-vdW-DF2 relaxation of a crystal (26 atoms): 11 s on 16 vCPUs (AMD EPYC).", "rev-vdW-DF2 single point, with a search for lower electronic states (26 atoms): 43 s on 16 vCPUs (AMD EPYC).", "r²SCAN+rVV10 single point, with a search for lower electronic states (26 atoms): 83 s on 16 vCPUs (AMD EPYC).", "optB88-vdW single point, with a search for lower electronic states (26 atoms): 73 s on 16 vCPUs (AMD EPYC).", "RPBE single point, with a search for lower electronic states (26 atoms): 33 s on 16 vCPUs (AMD EPYC).", "rev-vdW-DF2 forces for phonopy's finite displacements, in the DFT code (52 atoms): 280 s on 16 vCPUs (AMD EPYC)."]}